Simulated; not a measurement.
{"series": "Selective deposition: MoCl₅ [molybdenum pentachloride] on a layer of each inhibitor on hydroxylated monoclinic HfO₂(-111), with 2.3 terminal OH and 2.3 bridging OH per nm²", "what_changes": "the inhibitor", "about": "These values are gathered from the members' own records, and the series may have further members that aren't given here. A pair of members is compared in the methods that have both. The methods disagree on it if two put it in opposite orders, each by more than any stated margin, and it's otherwise too close to tell if one is within that margin. Signs are counted likewise. A percentage is null where the mean size is within the margin. Agreement between methods doesn't show that they're right.", "quantities": [{"quantity": "the whole precursor's adsorption energy on the full layer, in eV", "methods_and_checks": ["Plane-wave PAW DFT on slabs in the DFT code. Learned potentials proposed the structures, r²SCAN+rVV10 converged them, and any other method is a single point on those. Energies have no zero-point terms. Each member has the fastest of its searched reactions, by transition-state theory at 250 °C and 10 Pa, so the sort can change along the series. A product can fall back until its by-product leaves, or until a further step uses it up, which is assumed to take a second. An H atom that splits off an arriving molecule on a metal is assumed not to return. The layer is one packing in a small periodic cell, on an ideal slab, and a missing molecule repeats in every cell. A real layer has a range of gaps, and boundaries and dirt, and can spread aside to make room. A co-reactant can also change it, as by hydrolysing a silane's remaining ligands. So these numbers don't say whether a real film grows. No barrier in a layer has been checked against a measurement. Forty cases on layers were searched again, from another seed and with twice the effort. In r²SCAN+rVV10, 76 bound states moved by 0.06 eV on average (5% of the binding), and three were lower by 0.2 to 0.9 eV. 126 reactions' tops moved by 0.15 eV (13% of their mean distance from the gas's level): 12 were lower by 0.2 to 1.3 eV, and 14 higher by 0.2 to 1.0. So the fastest rate at 250 °C moved over a hundredfold on 17 of 75 faces. Both searches share their potentials and their rules for sites, and can miss the same path. These are calculated steps on ideal slabs, and no forecast of whether or where a film grows, even where the methods agree. A rule that we built on such steps called 22 of 50 published cases of selective deposition rightly (44%), where always saying “no selectivity” gets 25."], "members": [{"member": "BuSH [butanethiol]", "r²SCAN+rVV10": -1.67, "rev-vdW-DF2": -1.39, "optB88-vdW": -1.69, "HSE06-D3(BJ)": -1.89}, {"member": "aniline", "r²SCAN+rVV10": -0.68, "rev-vdW-DF2": -0.55, "optB88-vdW": -0.75, "HSE06-D3(BJ)": -0.66}]}, {"quantity": "the energy of the fastest reaction's top on the full layer, from the reactants, in eV"}, {"quantity": "the whole precursor's adsorption energy on the layer with one molecule missing, in eV", "methods_and_checks": ["Plane-wave PAW DFT on slabs in the DFT code. Learned potentials proposed the structures, r²SCAN+rVV10 converged them, and any other method is a single point on those. Energies have no zero-point terms. Each member has the fastest of its searched reactions, by transition-state theory at 250 °C and 10 Pa, so the sort can change along the series. A product can fall back until its by-product leaves, or until a further step uses it up, which is assumed to take a second. An H atom that splits off an arriving molecule on a metal is assumed not to return. The layer is one packing in a small periodic cell, on an ideal slab, and a missing molecule repeats in every cell. A real layer has a range of gaps, and boundaries and dirt, and can spread aside to make room. A co-reactant can also change it, as by hydrolysing a silane's remaining ligands. So these numbers don't say whether a real film grows. No barrier in a layer has been checked against a measurement. Forty cases on layers were searched again, from another seed and with twice the effort. In r²SCAN+rVV10, 76 bound states moved by 0.06 eV on average (5% of the binding), and three were lower by 0.2 to 0.9 eV. 126 reactions' tops moved by 0.15 eV (13% of their mean distance from the gas's level): 12 were lower by 0.2 to 1.3 eV, and 14 higher by 0.2 to 1.0. So the fastest rate at 250 °C moved over a hundredfold on 17 of 75 faces. Both searches share their potentials and their rules for sites, and can miss the same path. These are calculated steps on ideal slabs, and no forecast of whether or where a film grows, even where the methods agree. A rule that we built on such steps called 22 of 50 published cases of selective deposition rightly (44%), where always saying “no selectivity” gets 25."], "members": [{"member": "BuSH [butanethiol]", "r²SCAN+rVV10": -2.12, "rev-vdW-DF2": -1.89, "optB88-vdW": -2.16, "HSE06-D3(BJ)": -2.36}, {"member": "aniline", "r²SCAN+rVV10": -1.2, "rev-vdW-DF2": -0.63, "optB88-vdW": -0.97, "HSE06-D3(BJ)": -1.41}]}, {"quantity": "the energy of the fastest reaction's top on the layer with one molecule missing, from the reactants, in eV"}]}